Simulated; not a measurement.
{"material": "Pm-3m SrZrO₃(110) on P-4m2 InGaP₂(100) [zincblende (110)]", "family": "junctions of semiconductors and insulators", "design": {"substrate": "InGaP2", "film": "SrZrO3 Pm-3m", "fit": 1}, "method": "One abrupt interface between two stoichiometric slabs in vacuum, at 0 K, with the film strained to the substrate. Indices are on the axes of each space group's standard setting. Each crystal was relaxed beforehand in r²SCAN+rVV10 in VASP. The learned potential PET-MAD ranked its faces and endings, and with D3 chose the arrangement, and but for magnetic metals and some other magnets set the film's thinning and inner displacements and each slab's far face, which DFT holds as they are. r²SCAN+rVV10 in our DFT code (PAW, 480 eV, dipole correction) relaxed up to 6 Å on each side of the interface, and the same atoms of each slab alone, for up to three pairs of endings. The values are those of the pair with the highest work of separation less the cost of its two cuts, which is the potential's less what the bare slabs gain in DFT. Band edges are those of the unstrained bulk crystals in HSE06, plus any spin–orbit shift from r²SCAN in VASP, lined up by the atoms' potentials in each slab's middle, and followed to the interface along any field there.", "check_against_measurements": {"summary": "The valence offsets were compared with published measurements on 103 pairs, whatever face was measured, and the conduction offsets on 40, many of them derived from measured gaps. They were 0.91 and 0.93 eV off (root mean square). Half of the valence offsets were within 0.38 eV, but 19 missed by over 1 eV, and the worst by 3.9 eV. Sorted afterwards, those with a face that is said to be made neutral by a partly filled plane, or with a warning of a field, did no better than predicting no change, and those with a gap of over 6 eV were about 1.2 eV off. The work and the dipole are unchecked. About a fifth of the library was added after this comparison: most of its magnets, ordered alloys and semimetals, every crystal of over 24 atoms, and those with Pr, Nd or a noble gas.", "properties": {"valence offset": {"bar": "missed, with a mean error in a change of 0.92 eV, against a bar of 0.35 and 1.76 for predicting no change", "least_change_taken_as_resolved": "0.95 eV"}, "conduction offset": {"bar": "missed, with a mean error in a change of 0.70 eV, against a bar of 0.35 and 1.42 for predicting no change", "least_change_taken_as_resolved": "0.95 eV"}}}, "warnings": ["Under this face, InGaP₂'s ordered cell has planes with unlike shares of In and Ga, where a random alloy's are alike. So its bare levels and the values belong to this ordering and ending, and needn't be the alloy's.", "InGaP₂ is a small ordered cell, which stands for a crystal whose mixed atoms are usually disordered. Its gap and band edges may differ from a random one's by a few tenths of an eV.", "Nothing tests how far the two crystals would react in time, or whether this interface could be grown. Other faces, endings or oxygen contents can give very different values."], "caution": "Some of these results are doubtful; see the notes after them.", "substrate": {"formula": "InGaP2", "space_group": "P-4m2", "lattice_lengths_A": [3.985, 3.985, 5.709], "face": "(100)", "cells_in_the_ending": 1, "outer_planes_before_relaxing": "GaP, InP at 2.0 Å", "on_the_relaxed_bare_face": "each element's outermost atom lies at a depth of 0.0 Å for P, 0.7 Å for Ga and 2.1 Å for In", "hse06_gap_eV": 1.78, "r2scan_rvv10_gap_without_spin_orbit_coupling_eV": 1.39, "spin_orbit_coupling_included": true, "bare_ionisation_energy_eV": 5.76, "bare_electron_affinity_eV": 3.98}, "film": {"formula": "SrZrO3", "space_group": "Pm-3m", "lattice_lengths_A": [4.14, 4.14, 4.14], "face": "(110)", "cells_in_the_ending": 1, "outer_planes_before_relaxing": "O, SrZrO at 1.5 Å, O₂ at 2.9 Å (the cut goes through a plane of O₂, and leaves it partly filled, with O)", "on_the_relaxed_bare_face": "each element's outermost atom lies at a depth of 0.0 Å for O, 0.9 Å for Zr and 0.9 Å for Sr", "note": "The lattice lengths are the unstrained crystal's, and the bare levels the strained film's.", "hse06_gap_eV": 4.85, "r2scan_rvv10_gap_without_spin_orbit_coupling_eV": 3.9, "spin_orbit_coupling_included": true, "bare_ionisation_energy_eV": 7.35, "bare_electron_affinity_eV": 2.5}, "fit": "1 cell of SrZrO₃(110) on 1 of InGaP₂(100), with [001] along [010], in 22.7 Å² and 59 atoms; the film is strained by −2.5% and −3.8% in the plane and +2.2% along its normal", "values": {"valence_offset_eV": -2.76, "conduction_offset_eV": 0.31, "work_of_separation_J_per_m2": 1.42, "shortest_distance_across_A": 1.89, "interface_dipole_eV": -1.18, "alignment": "straddling (type I), with the lower conduction edge in InGaP₂ and the higher valence edge in InGaP₂"}, "standard_errors": {}, "definitions": {"valence_offset_eV": "The film's valence edge less the substrate's.", "conduction_offset_eV": "The film's conduction edge less the substrate's.", "work_of_separation_J_per_m2": "The energy to part the interface into two relaxed slabs, with the film still strained.", "shortest_distance_across_A": "The shortest distance between an atom of the substrate and one of the film.", "interface_dipole_eV": "How far joining raises the film's levels against the substrate's, from where a common vacuum level puts them."}, "search": ["the learned potential PET-MAD, with D3's dispersion, relaxed 32 placings of 2 pairs of endings, and has a work of separation of 1.42 J/m² for this one", "InGaP₂ ends, before relaxing and in one cell of its face, in GaP, InP at 2.0 Å", "SrZrO₃ ends, before relaxing and in one cell of its face, in O, SrZrO at 1.5 Å, O₂ at 2.9 Å (the cut goes through a plane of O₂, and leaves it partly filled, with O)", "InGaP₂'s indices are on its ordered cell's axes, and its (100) is the (110) face of its parent zincblende"], "other_endings": ["in the same DFT with InGaP₂ ending in InP, GaP at 2.0 Å, which ranks 0.17 J/m² behind: valence offset −2.67 eV, conduction offset +0.40 eV, dipole −0.75 eV and work of separation 1.26 J/m², with a bare ionisation energy of 5.42 eV for InGaP₂ and O–In nearest across (its joined cell's furthest atom, of O, moved 0.63 Å)"], "bonding": "shortest distance across 1.89 Å (O–Ga, the film's atom first); contacts within 1.17 times their covalent radii and 0.7 Å of both atoms' shortest: O–Ga 4.4 per nm² at 1.89 Å, Sr–P 4.4 per nm² at 3.01 Å, Zr–P 4.4 per nm² at 3.26 Å", "structure": {"cell_A": [[3.985, 0.0, 0.0], [0.0, 5.709, 0.0], [0.0, 0.0, 57.6]], "symbols": "In P Ga P In P Ga P In P Ga P In P Ga P In P Ga P In P Ga P O Sr Zr O O O Sr Zr O O O Sr Zr O O O Sr Zr O O O Sr Zr O O O Sr Zr O O O Sr Zr O O", "substrate_atoms": 24, "positions_from_the_learned_potential_A": [[3.98, 5.31, 7.69], [1.99, 3.95, 7.12], [1.99, 2.84, 9.23], [0.0, 1.53, 9.26], [0.0, 5.7, 11.29], [1.99, 4.13, 11.26], [1.99, 2.85, 13.26], [0.0, 1.55, 13.26], [0.0, 0.0, 15.25], [1.99, 4.16, 15.25], [1.99, 2.85, 17.25], [0.0, 1.55, 17.25], [0.0, 0.0, 19.24], [1.99, 4.16, 19.24], [1.99, 2.85, 21.23], [0.0, 1.55, 21.23], [0.0, 0.0, 23.22], [1.99, 4.16, 23.22], [1.99, 2.84, 25.19], [0.0, 1.53, 25.24], [3.98, 0.01, 27.27], [1.99, 4.18, 27.13], [2.07, 2.83, 29.04], [0.01, 1.45, 29.34], [2.27, 3.66, 50.48], [0.28, 2.61, 49.55], [2.27, 5.38, 49.6], [0.28, 0.17, 49.93], [2.27, 1.49, 48.27], [2.27, 4.49, 47.82], [0.28, 5.48, 46.43], [2.27, 2.69, 46.65], [0.28, 2.85, 46.61], [2.27, 4.16, 45.1], [2.27, 1.31, 45.1], [0.28, 2.73, 43.6], [2.27, 5.59, 43.6], [0.28, 5.59, 43.6], [2.27, 1.31, 42.1], [2.27, 4.16, 42.1], [0.28, 5.59, 40.61], [2.27, 2.73, 40.61], [0.28, 2.73, 40.61], [2.27, 4.16, 39.11], [2.27, 1.31, 39.11], [0.28, 2.73, 37.61], [2.27, 5.59, 37.61], [0.28, 5.59, 37.61], [2.27, 1.31, 36.12], [2.27, 4.16, 36.12], [0.29, 5.62, 34.69], [2.27, 2.78, 34.61], [0.28, 2.54, 34.57], [2.29, 4.47, 33.41], [2.26, 1.7, 32.78], [0.26, 2.99, 31.91], [2.3, 5.67, 31.68], [0.29, 5.53, 32.13], [2.19, 3.98, 30.53]], "relaxed_positions_A": [[3.98, 5.31, 7.69], [1.99, 3.95, 7.12], [1.99, 2.84, 9.23], [0.0, 1.53, 9.26], [0.0, 5.7, 11.29], [1.99, 4.13, 11.26], [1.99, 2.85, 13.26], [0.0, 1.55, 13.26], [0.0, 0.0, 15.25], [1.99, 4.16, 15.25], [1.99, 2.85, 17.25], [0.0, 1.55, 17.25], [0.0, 0.0, 19.24], [1.99, 4.16, 19.24], [1.99, 2.85, 21.23], [0.0, 1.55, 21.23], [0.0, 0.0, 23.22], [1.99, 4.16, 23.22], [2.0, 2.84, 25.19], [0.01, 1.54, 25.24], [3.99, 0.01, 27.28], [2.0, 4.18, 27.14], [2.07, 2.84, 29.06], [0.02, 1.45, 29.36], [2.26, 3.65, 50.5], [0.27, 2.6, 49.57], [2.26, 5.37, 49.62], [0.27, 0.16, 49.95], [2.26, 1.48, 48.29], [2.27, 4.48, 47.84], [0.27, 5.47, 46.45], [2.26, 2.68, 46.67], [0.27, 2.84, 46.63], [2.26, 4.15, 45.12], [2.26, 1.3, 45.12], [0.27, 2.72, 43.62], [2.26, 5.58, 43.62], [0.27, 5.58, 43.62], [2.26, 1.3, 42.12], [2.26, 4.15, 42.12], [0.27, 5.58, 40.63], [2.26, 2.72, 40.63], [0.27, 2.72, 40.63], [2.26, 4.15, 39.13], [2.26, 1.3, 39.13], [0.27, 2.72, 37.63], [2.26, 5.58, 37.63], [0.27, 5.58, 37.63], [2.26, 1.3, 36.14], [2.26, 4.15, 36.14], [0.28, 5.62, 34.71], [2.26, 2.77, 34.63], [0.27, 2.52, 34.6], [2.28, 4.47, 33.44], [2.25, 1.72, 32.78], [0.25, 3.01, 31.92], [2.29, 5.67, 31.7], [0.28, 5.54, 32.16], [2.19, 3.99, 30.55]], "largest_force_eV_per_A": 0.066}, "notes_on_the_results": {"warnings": ["In the slab of SrZrO₃, the elements' potentials have shifted from the bulk's by amounts that differ by 0.40 eV, and their mean places its edges.", "SrZrO₃'s bare levels, and so the dipole, are those of its partly filled plane, and may be far from a real surface's. So may the line-up, where the crystals hardly bond."]}, "run_times": ["structure search with the learned potential PET-MAD and D3 (59 atoms): 171 s on 16 vCPUs (AMD EPYC).", "r²SCAN+rVV10 potentials and edges of a bulk crystal in our DFT code, 2 runs (4 to 5 atoms): 4 to 5 s each on 16 vCPUs (AMD EPYC).", "HSE06 band edges of a bulk crystal in our DFT code, 2 runs (4 to 5 atoms): 7 to 8 s each on 16 vCPUs (AMD EPYC).", "r²SCAN+rVV10 relaxation of a slab in our DFT code, 5 runs (24 to 59 atoms): 28 to 123 s each on 16 vCPUs (AMD EPYC).", "r²SCAN+rVV10 single point of a slab in our DFT code, 5 runs (24 to 59 atoms): 13 to 73 s each on 16 vCPUs (AMD EPYC, Intel Xeon)."]}